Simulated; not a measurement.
{"reaction": "NbH3Cp2 + CH3OH → NbH2(CH3O)Cp2 + H2", "what": "Protolysis in the gas: the CH3O of CH3OH takes the place of H on Nb, and that leaves with its H.", "abbreviations": {"Cp": "cyclopentadienyl, C5H5"}, "about": "One reaction of two uncharged molecules in the gas. The first is a precursor for atomic layer or chemical vapour deposition, a fragment of one or the product of its earlier exchanges, and the other a co-reactant, etchant, by-product or radical that it may meet. Such reactions run where doses overlap, and are only analogues of those on a surface. The reaction was listed by rule, so the same pair may react faster in another way, and its molecules may never have been made. Each is taken as a monomer, though some, such as BH3 and many of Al's, dimerise. Formulas show which atoms are joined, and no multiple bonds.", "method": {"program": "PySCF 2.15.1, in Gaussian basis sets with density fitting. Elements beyond Kr have scalar-relativistic core potentials, and lighter ones no relativity.", "search": "The learned potential OrbMol-v2 searched each molecule's shapes, conformers and spins. It sought the path from random guesses with the bonds half made, and by drawing the free molecules together, and followed each saddle down on both sides. Isomers of one complex are taken to interconvert freely.", "structures": "The lowest few forms of each molecule and the lowest path's saddles were relaxed in ωB97X-D3(BJ), in def2-TZVP with def2-SVP on C and H. So were that path's intermediates, and the reactants' complex and the deepest one where the potential binds them by over 34 kJ/mol, in one whole spin. That functional also gave the harmonic vibrations (by finite differences), the dipoles, the Mayer bond orders and the Hirshfeld charges, whose free atoms are spherical, spin-restricted Hartree–Fock ones.", "energies": "Single points on those structures in def2-TZVPD, with no counterpoise correction. ωB97M-V is the main method, and each molecule has the spin that is lowest in it. Open shells are unrestricted, and so is a singlet saddle, pair's complex or molecule with a partly filled d shell, where ωB97X-D3(BJ) finds that lower. Those states were tested for stability only in that functional, from which the others start. The d⁰ molecules of Cr, Ru and Os were tested too, unless a doubt says otherwise, but are taken as open shells only where all four functionals prefer that by 8 kJ/mol or more, since exact exchange favours it. Other singlet molecules are restricted and untested. r²SCAN has no exact exchange, and usually puts barriers too low. Spin–orbit coupling is left out, but for the levels of free O, OH and halogen atoms, which are from separate first-order PBE0 runs in our DFT code.", "thermal_terms": "Ideal gases at 1 bar, of rigid rotors with unscaled harmonic vibrations, each in one conformer. The entropy of modes under about 100 cm⁻¹ is damped by Grimme's formula. All the methods share these terms.", "rates": "Transition-state theory from the free reactants over each saddle, with Eckart's tunnelling. That is in series with their meeting, as hard spheres 5 Å across, and with the products' parting, by detailed balance with such a meeting (or for a single product, with its falling apart at kT/h). They're forward rates, in the limit of high pressure, with any complex in a steady state. An error of 10 kJ/mol changes one eightfold at 300 °C. The shared entropies' error can be tenfold too, and isn't in the spread."}, "known_errors": ["Against measurements on small molecules, ωB97M-V missed three of our five marks. Its reaction enthalpies are off by 7 kJ/mol on average (8%) in 27 cases with no transition metal, which passed, and by 20 (24%) in 14 with one, which missed. Its 16 rates of abstraction are off threefold on average, which passed. Its 12 other rates are off twentyfold, and their changes between like cases by 106%, which missed. The worst are its only two of transition metals: Ti(NMe2)4 with NH3 is ten million times too slow, for no known reason, and Fe(CO)4 with H2, which changes spin, 20,000 times too fast. Its 20 activation energies are off by 7 kJ/mol (42%), which missed. In that order CCSD(T), which lacks that Ti case, is off by 6%, 16%, elevenfold, eightfold and 21%. Four more cases have no calculated rate. Nearly all the rates are of silanes and germanes, and none is of Mo, W, Ru, Rh or Ir, nor of an exchange between centres, a silylation, an addition to an oxo or a transfer of O.", "In 47 random cases with a rate, most of them small, a separate search from other random starts gave one over ten times higher in 1 (2%), by 300,000 times, and over ten times lower in 2.", "DFT refines only the potential's lowest saddle for a stage, unless that fails. "], "molecules": {"NbH3Cp2": {"spin": "singlet", "reacting_bonds": ["Nb–H 1.74 Å, order 0.85"], "charges_e": ["Nb +0.41"], "dipole_D": 2.47, "symmetry_number": 2}, "CH3OH": {"spin": "singlet", "reacting_bonds": ["H–O 0.96 Å, order 0.98"], "dipole_D": 1.78, "symmetry_number": 1}, "NbH2(CH3O)Cp2": {"spin": "singlet", "reacting_bonds": ["Nb–O 2.03 Å, order 0.82"], "charges_e": ["Nb +0.56"], "dipole_D": 2.58, "symmetry_number": 1}, "H2": {"spin": "singlet", "reacting_bonds": ["H–H 0.76 Å, order 1.00"], "dipole_D": 0.0, "symmetry_number": 2}}, "reaction_enthalpy_at_298_K_kJ_mol": {"ωB97M-V": -0.2, "PW6B95-D3(BJ)": -5.6, "PBE0-D3(BJ)": 4.1, "r²SCAN-D4": -16.8, "range": "20.9 kJ/mol, of values near zero", "signs": "differ"}, "of_which_zero_point_kJ_mol": -17.8, "reaction_entropy_at_298_K_J_mol_K": -37.5, "ωB97M-V_reaction_free_energy_at_1_bar_kJ_mol": {"100 °C": 14.1, "200 °C": 18.0, "300 °C": 21.5, "400 °C": 24.9}, "paths": [{"whole_spin": "singlet", "tries": 184, "path": "The lowest found. A lower one may exist.", "stages": [{"saddle_between": "the reactants' complex and the products' complex, by descents on the potential, whose saddle is like this one", "imaginary_mode_cm-1": "721i", "enthalpy_over_the_free_reactants_at_298_K_kJ_mol": {"ωB97M-V": 149.2, "PW6B95-D3(BJ)": 134.9, "PBE0-D3(BJ)": 147.2, "r²SCAN-D4": 125.5, "range": "23.7 kJ/mol, 17% of their mean size", "signs": "agree"}, "of_which_zero_point_kJ_mol": -4.3, "entropy_at_298_K_J_mol_K": -164.4, "parting": ["Nb–H 2.17 Å, order 0.37", "H–O 1.37 Å, order 0.23"], "forming": ["Nb–O 2.32 Å, order 0.46", "H–H 0.87 Å, order 0.58"], "other_bonds_between_the_two": ["Nb–H 2.14 Å, order 0.17"], "charge_on_the_first_reactants_atoms_e": 0.26, "structure_Å": "Nb 0.00 0.00 0.00; C -0.32 -0.22 2.36; H -0.21 -1.20 2.82; C 0.72 0.74 2.21; H 1.76 0.62 2.54; C 0.16 1.90 1.63; H 0.71 2.80 1.39; C -1.20 1.65 1.36; H -1.91 2.34 0.91; C -1.50 0.34 1.83; H -2.49 -0.13 1.79; C 0.54 -2.13 -1.10; H 1.53 -2.23 -1.54; C -0.61 -1.63 -1.74; H -0.67 -1.27 -2.77; C -1.67 -1.60 -0.79; H -2.69 -1.27 -0.98; C -1.18 -2.16 0.41; H -1.75 -2.30 1.33; C 0.20 -2.42 0.25; H 0.88 -2.82 1.01; H 0.92 0.14 -1.96; H 1.71 -0.23 0.11; H -1.04 0.88 -1.07; C 0.48 2.96 -1.29; H -0.30 3.42 -0.64; H 1.20 3.76 -1.56; H -0.03 2.64 -2.22; O 1.15 1.91 -0.66; H 1.17 0.87 -1.57"}]}], "rates": {"°C": [100, 200, 300, 400], "log10_rate_constant_cm3_per_molecule_and_s": {"ωB97M-V": [-35.7, -31.2, -28.2, -26.0], "PW6B95-D3(BJ)": [-33.7, -29.6, -26.9, -24.9], "PBE0-D3(BJ)": [-35.5, -31.0, -28.0, -25.9], "r²SCAN-D4": [-32.4, -28.6, -26.0, -24.2], "range": [3.3, 2.6, 2.2, 1.8]}, "ωB97M-V_log10_chance_per_collision": [-26.4, -21.9, -18.9, -16.8], "ωB97M-V_limited_at_300_°C_by": "a saddle", "ωB97M-V_tunnelling_factor_at_the_highest_saddle": [1.4, 1.2, 1.2, 1.1]}, "run_times": ["search over shapes, conformers and spins, with the learned potential OrbMol-v2, 3 runs (2 to 24 atoms): 12 to 170 s each on 4 vCPUs (AMD EPYC, Intel Xeon).", "ωB97X-D3(BJ) relaxations and vibrations, and single points in four functionals, in PySCF (24 atoms): 2,038 s on 8 vCPUs (AMD EPYC).", "ωB97X-D3(BJ) relaxations and vibrations, and single points in four functionals, in PySCF, 2 runs (2 to 6 atoms): 8 to 31 s each on 4 vCPUs (AMD EPYC).", "search over shapes, conformers and spins, with the learned potential OrbMol-v2 (28 atoms): 176 s on 16 vCPUs (AMD EPYC).", "ωB97X-D3(BJ) relaxations and vibrations, and single points in four functionals, in PySCF (28 atoms): 4,665 s on 16 vCPUs (AMD EPYC).", "search for a reaction's path, with the learned potential OrbMol-v2, 2 runs (30 atoms): 1,597 to 1,600 s each on 16 vCPUs (AMD EPYC).", "ωB97X-D3(BJ) saddle search and vibrations, and single points in four functionals, in PySCF (30 atoms): 3,020 s on 16 vCPUs (AMD EPYC)."]}